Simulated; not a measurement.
{"formula": "NaCa3SbO6", "space_group": "R-3c", "property": "Bader charges", "method": {"name": "r²SCAN, with Bader's analysis of the density", "program": "our DFT code", "known_error": "In our tests on over 100 crystals, our DFT code's and VASP's mean charges of an element differed by 0.01 e in the median, and by about 0.3 e at most, in perchlorates, where our DFT code's match a calculation with all the electrons."}, "notes": ["A Bader charge is not an oxidation state: in a salt it's usually smaller, and in an alloy it also counts how the atoms share the space.", "Our own script averages the atoms' charges, and gives any maximum of the density on a bond between two like atoms of a non-metal or metalloid to those atoms.", "The values leave out spin–orbit coupling.", "The remaining notes are on the crystal's structure and ground state.", "The gap in r²SCAN is typically 20 to 30% too narrow, by our tests."], "values": {"mean_charges_e": {"Na": 0.85, "Ca": 1.6, "Sb": 2.96, "O": -1.43}, "mean_basin_volumes_Å3": {"Na": 7.6, "Ca": 12.1, "Sb": 8.7, "O": 15.0}}, "structure": {"cell": {"a": 9.391, "c": 11.206}, "sites": [["Na", "6a", 0, 0, 0.25], ["Ca", "18e", 0.3443, 0, 0.25], ["Sb", "6b", 0, 0, 0], ["O", "36f", 0.0358, 0.1905, 0.3998]], "relaxed_in": "r²SCAN", "starting_structure": "a guess, made by putting other elements into another crystal's structure, and relaxing or resizing it with learned potentials"}, "ground_state": {"method": "r²SCAN", "program": "our DFT code", "energy_above_hull_meV_per_atom": 0, "magnetic_order": "none"}, "run_times": {"this_property": ["Our DFT code, r²SCAN single point with Bader charges (22 atoms, 128 k-points): 16 s on 4 vCPUs (AMD EPYC)."]}}